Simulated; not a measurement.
{"formula": "LaGd(PO4)2", "space_group": "I-4m2", "property": "Bader charges", "method": {"name": "r²SCAN, with Bader's analysis of the density", "program": "our DFT code", "known_error": "In our tests on over 100 crystals, our DFT code's and VASP's mean charges of an element differed by 0.01 e in the median, and by about 0.3 e at most, in perchlorates, where our DFT code's match a calculation with all the electrons."}, "notes": ["A Bader charge is not an oxidation state: in a salt it's usually smaller, and in an alloy it also counts how the atoms share the space.", "Our own script averages the atoms' charges, and gives any maximum of the density on a bond between two like atoms of a non-metal or metalloid to those atoms.", "The remaining notes are on the crystal's structure and ground state.", "The gap in r²SCAN is typically 20 to 30% too narrow, by our tests.", "r²SCAN can choose the wrong magnetic order, or give one to a crystal that really has none."], "caution": "The crystal's structure or ground state is in some doubt; see the notes after the results.", "structure": {"cell": {"a": 7.117, "c": 6.211}, "sites": [["La", "2a", 0, 0, 0], ["Gd", "2c", 0, 0.5, 0.25], ["P", "2b", 0, 0, 0.5], ["P", "2d", 0, 0.5, 0.75], ["O", "8i", 0.1737, 0, 0.6498], ["O", "8i", 0.3317, 0, 0.0938]], "relaxed_in": "r²SCAN", "starting_structure": "a guess, made by putting other elements into another crystal's structure, and relaxing or resizing it with learned potentials"}, "values": {"mean_charges_e": {"La": 2.28, "Gd": 2.3, "P": 3.87, "O": -1.54}, "mean_basin_volumes_Å3": {"La": 17.1, "Gd": 14.3, "P": 2.8, "O": 15.0}}, "ground_state": {"method": "r²SCAN", "program": "our DFT code", "energy_above_hull_meV_per_atom": 35, "magnetic_order": "ferromagnetic", "kind_of_order_is_decided_in_this_method": false}, "notes_on_the_results": {"notes": ["The remaining notes are on the crystal's structure and ground state.", "The magnetic order is undecided, since the lowest states are too close to rank with confidence."]}, "run_times": {"this_property": ["Our DFT code, r²SCAN single point with Bader charges (12 atoms, 256 k-points, spin-polarised): 86 s on 4 vCPUs (Intel Xeon)."]}}